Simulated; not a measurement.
{"series": "Adsorption of SiH2(NHtBu)2 on layered materials", "what_changes": "the material", "about": "These values are gathered from the members' own records, and the series may have further members that aren't given here. A pair of members is compared in the methods that have both. The methods disagree on it if two put it in opposite orders, each by more than any stated margin, and it's otherwise too close to tell if one is within that margin. Signs are counted likewise. A percentage is null where the mean size is within the margin. Agreement between methods doesn't show that they're right.", "quantities": [{"quantity": "adsorption energy, in eV", "methods_and_checks": ["Plane-wave PAW DFT, with one adsorbate in a periodic slab's cell. A learned potential proposed the poses, r²SCAN+rVV10 relaxed the best, and the other functionals took its lowest structure, which they relaxed again on metals and left as it was elsewhere, so another form may be lower in them. Each value is for the lowest structure found in which the adsorbate stays whole, counted from the clean slab and the free adsorbate, and is negative for binding. A member that reacted in every start, or in effect in its lowest structure, is missing. Reactions weren't searched for and no barrier was calculated, so a member with no remark on a lower product may be only metastable too. Members can also differ in their cell, as each one's coverage shows, and unlike surfaces in their slab's thickness and in how fully they're ended."], "members": [{"member": "a free sheet of graphene", "note": "0.8 per nm²; no bond to the surface; its class is unchecked against measurements", "r²SCAN+rVV10": -0.65, "rev-vdW-DF2": -0.65, "RPBE-D3": -0.67}, {"member": "a free monolayer of h-BN", "note": "0.7 per nm²; no bond to the surface; its class is unchecked against measurements", "r²SCAN+rVV10": -0.62, "rev-vdW-DF2": -0.61, "RPBE-D3": -0.62, "HSE06-D3": -0.69, "ωB97M-V": -0.75}, {"member": "a free monolayer of MoS₂", "note": "0.7 per nm²; no bond to the surface; its class is unchecked against measurements", "r²SCAN+rVV10": -0.65, "rev-vdW-DF2": -0.63, "RPBE-D3": -0.73, "HSE06-D3": -0.93, "ωB97M-V": -0.81}, {"member": "a free monolayer of WS₂", "note": "0.7 per nm²; no bond to the surface; its class is unchecked against measurements", "r²SCAN+rVV10": -0.65, "rev-vdW-DF2": -0.63, "RPBE-D3": -0.75, "HSE06-D3": -0.97, "ωB97M-V": -0.81}, {"member": "a free monolayer of WSe₂", "note": "0.7 per nm²; no bond to the surface; its class is unchecked against measurements", "r²SCAN+rVV10": -0.65, "rev-vdW-DF2": -0.6, "RPBE-D3": -0.77, "HSE06-D3": -1.0, "ωB97M-V": -0.8}], "agreement": {"margin": 0.05, "all methods": {"on_each_member's_sign": {"agree": 5, "disagree": 0}, "on_each_pair's_order": {"agree": 0, "disagree": 0, "too_close_to_tell": 10}}, "rev-vdW-DF2 against r²SCAN+rVV10": {"on_each_member's_sign": {"agree": 5, "disagree": 0}, "on_each_pair's_order": {"agree": 0, "disagree": 0, "too_close_to_tell": 10}, "mean_difference": 0.02, "mean_absolute_difference_as_percent_of_the_mean_size": 3.1, "mean_absolute_difference_in_changes_between_members_as_percent_of_their_mean_size": null}, "RPBE-D3 against r²SCAN+rVV10": {"on_each_member's_sign": {"agree": 5, "disagree": 0}, "on_each_pair's_order": {"agree": 0, "disagree": 0, "too_close_to_tell": 10}, "mean_difference": -0.064, "mean_absolute_difference_as_percent_of_the_mean_size": 9.9, "mean_absolute_difference_in_changes_between_members_as_percent_of_their_mean_size": null}, "HSE06-D3 against r²SCAN+rVV10": {"on_each_member's_sign": {"agree": 4, "disagree": 0}, "on_each_pair's_order": {"agree": 0, "disagree": 0, "too_close_to_tell": 6}, "mean_difference": -0.255, "mean_absolute_difference_as_percent_of_the_mean_size": 39.7, "mean_absolute_difference_in_changes_between_members_as_percent_of_their_mean_size": null}, "ωB97M-V against r²SCAN+rVV10": {"on_each_member's_sign": {"agree": 4, "disagree": 0}, "on_each_pair's_order": {"agree": 0, "disagree": 0, "too_close_to_tell": 6}, "mean_difference": -0.15, "mean_absolute_difference_as_percent_of_the_mean_size": 23.3, "mean_absolute_difference_in_changes_between_members_as_percent_of_their_mean_size": null}}}]}